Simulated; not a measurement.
{"formula": "Ni3PtSi4", "space_group": "Pm", "property": "orbital make-up of the electronic states", "method": {"name": "r²SCAN, with Löwdin's projections of the states", "program": "our DFT code", "known_error": "In our tests on 61 crystals, our DFT code and VASP agreed within 0.05 eV on a centre and 1 point on a share nine times in ten, but another choice of orbitals often changes a share by 10 to 60% of itself, and typically moves a centre by 0.1 eV, or by 0.3 for an early metal's d and 0.7 for a metal's p."}, "notes": ["Our DFT code projects the states on free atoms' orbitals, made orthogonal by Löwdin's method, and our own script averages over energy, so counts and shares are approximate.", "A shell's centre is the mean energy of the middle 80% of its filled states, over all its element's atoms, and its marks are the means around their 10% and 90% points. Its count includes its share of the bonds, so a formally empty shell has one too.", "Energies are from the Fermi level, and states are counted down to −12 eV, or −17 for Si 3p. A shell may have gaps between its marks, so its centre is a mean and needn't be a level. Weight in a distant band can pull a mark far out, and the centre too.", "Densities of states are of both spins, and are converged to about 5%, except beside narrow peaks and in dips. Those at the Fermi level are averaged over about 0.1 eV, so beside a steep edge they take in its tail.", "The rest of the states lies in shells that aren't named, such as most elements' outer s, or in no orbital, as between the atoms. Most metals' empty p shells aren't projected on, so their neighbours' counts and shares take in part of that weight.", "These states are calculated without spin–orbit coupling, which would split Pt 5d."], "values": {"filled_shells": {"Ni 3d": {"electrons_per_atom": 8.9, "centre_eV": -3.02, "lower_mark_eV": -4.8, "upper_mark_eV": -1.7}, "Pt 5d": {"electrons_per_atom": 8.9, "centre_eV": -5.19, "lower_mark_eV": -7.7, "upper_mark_eV": -2.5}, "Si 3p": {"electrons_per_atom": 2.9, "centre_eV": -4.86, "lower_mark_eV": -9.3, "upper_mark_eV": -1.5}}, "states_at_the_fermi_level_per_eV_per_atom": 0.26, "mean_states_per_eV_per_atom_in_ranges_from_the_fermi_level": {"−1.5 to 0 eV": 0.29, "−0.3 to 0 eV": 0.25, "0 to 0.3 eV": 0.31, "0 to 1.5 eV": 0.32}, "shares_at_the_fermi_level_percent": {"Ni 3d": 42, "Si 3p": 35, "Pt 5d": 7, "the rest": 16}, "states_at_the_fermi_level_per_eV_per_atom_of_its_element": {"Ni 3d": 0.29, "Pt 5d": 0.15, "Si 3p": 0.19}}, "structure": {"cell": {"a": 5.222, "b": 3.413, "c": 5.712, "beta": 90.22}, "sites": [["Ni", "1a", 0, 0, 0], ["Ni", "1a", 0.4937, 0, 0.8878], ["Ni", "1b", 0.5074, 0.5, 0.5102], ["Pt", "1b", 0.007, 0.5, 0.3851], ["Si", "1a", 0.3389, 0, 0.2704], ["Si", "1a", 0.8146, 0, 0.6292], ["Si", "1b", 0.1911, 0.5, 0.7905], ["Si", "1b", 0.6756, 0.5, 0.1011]], "relaxed_in": "r²SCAN", "starting_structure": "a guess, made by putting other elements into another crystal's structure, and relaxing or resizing it with learned potentials"}, "ground_state": {"method": "r²SCAN", "program": "our DFT code", "energy_above_hull_meV_per_atom": 8, "magnetic_order": "none"}, "notes_on_the_results": {"notes": ["Within 1.5 eV of the Fermi level the density of states, per eV and atom and averaged over about 0.1 eV, is highest (0.61) at the lower end of that range. Within 1.5 eV of the Fermi level it is lowest (0.23) at −1.05 eV."]}, "run_times": {"this_property": ["Our DFT code, r²SCAN single point with density of states (8 atoms, 420 k-points, 2,964-point k-mesh for the density of states): 35 s on 16 vCPUs (AMD EPYC)."]}}